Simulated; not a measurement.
{"formula": "Fr2TlCuBr6", "space_group": "Fm-3m", "property": "Bader charges", "method": {"name": "r²SCAN+rVV10, with Bader's analysis of the density", "program": "our DFT code", "known_error": "In our tests on over 100 crystals, our DFT code's and VASP's mean charges of an element differed by 0.01 e in the median, and by about 0.3 e at most, in perchlorates, where our DFT code's match a calculation with all the electrons."}, "notes": ["A Bader charge is not an oxidation state: in a salt it's usually smaller, and in an alloy it also counts how the atoms share the space.", "Our own script averages the atoms' charges, and gives any maximum of the density on a bond between two like atoms of a non-metal or metalloid to those atoms.", "Electrons between the atoms, as in an electride, count as an atom's unless the density has a maximum there.", "The values leave out spin–orbit coupling.", "The remaining notes are on the crystal's structure and ground state.", "Nearly all the compounds of Fr from which the hull is built are copies of like elements' compounds, so a missing competing phase is likelier than usual.", "r²SCAN+rVV10 puts Cu's and Ag's filled d levels too high, so such a compound's gap is typically 1 to 2 eV too narrow, and can close."], "values": {"mean_charges_e": {"Fr": 0.86, "Tl": 0.96, "Cu": 0.76, "Br": -0.57}, "mean_basin_volumes_Å3": {"Fr": 40.8, "Tl": 21.7, "Cu": 12.0, "Br": 34.4}}, "structure": {"cell": {"a": 10.873}, "sites": [["Fr", "8c", 0.25, 0.25, 0.25], ["Tl", "4a", 0, 0, 0], ["Cu", "4b", 0.5, 0.5, 0.5], ["Br", "24e", 0.2621, 0, 0]], "relaxed_in": "r²SCAN+rVV10", "starting_structure": "a guess, made by putting other elements into another crystal's structure, with its cell estimated from like compounds, by learned potentials and a fit to DFT's volumes"}, "ground_state": {"method": "r²SCAN+rVV10", "program": "our DFT code", "energy_above_hull_meV_per_atom": 0, "magnetic_order": "none"}, "run_times": {"this_property": ["Our DFT code, r²SCAN+rVV10 single point with Bader charges (10 atoms, 7×7×7 k-mesh): 57 s on 4 vCPUs (Intel Xeon)."]}}